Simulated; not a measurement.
{"formula": "Ra4CaCu2O6(CO3)", "space_group": "Amm2", "property": "Bader charges", "method": {"name": "r²SCAN+U (U = 3 eV on Cu), with Bader's analysis of the density", "program": "our DFT code", "known_error": "In our tests on over 100 crystals, our DFT code's and VASP's mean charges of an element differed by 0.01 e in the median, and by about 0.3 e at most, in perchlorates, where our DFT code's match a calculation with all the electrons."}, "notes": ["Sites are numbered by element in the order of the structure's list, and are given only where an element's atoms differ by 0.05 e or more.", "A Bader charge is not an oxidation state: in a salt it's usually smaller, and in an alloy it also counts how the atoms share the space.", "Our own script averages the atoms' charges, and gives any maximum of the density on a bond between two like atoms of a non-metal or metalloid to those atoms.", "The values leave out spin–orbit coupling.", "The remaining notes are on the crystal's structure and ground state.", "Nearly all the compounds of Ra from which the hull is built are copies of like elements' compounds, so a missing competing phase is likelier than usual.", "In our tests on oxides, the gap in r²SCAN with a U missed measured ones by 0.5 eV on average, and was about as often too wide as too narrow."], "caution": "Some of these results are doubtful; see the notes after them.", "structure": {"cell": {"a": 8.319, "b": 8.179, "c": 8.406}, "sites": [["Ra", "8f", 0.2372, 0.2471, 0], ["Ca", "2a", 0, 0, 0.2545], ["Cu", "2a", 0, 0, 0.7507], ["Cu", "2b", 0.5, 0, 0.2645], ["C", "2b", 0.5, 0, 0.7803], ["O", "2a", 0, 0, 0.53], ["O", "2a", 0, 0, 0.9736], ["O", "2b", 0.5, 0, 0.9343], ["O", "4c", 0.2812, 0, 0.2621], ["O", "4c", 0.3647, 0, 0.706], ["O", "4d", 0, 0.2246, 0.7508]], "relaxed_in": "r²SCAN+U (U = 3 eV on Cu)", "starting_structure": "a guess, made by putting other elements into another crystal's structure, with its cell estimated from like compounds, by learned potentials and a fit to DFT's volumes"}, "values": {"mean_charges_e": {"Ra": 1.6, "Ca": 1.55, "Cu": 0.81, "C": 2.31, "O": -1.32}, "charges_of_unlike_sites_e": {"Cu1": 1.19, "Cu2": 0.43, "O1": -1.26, "O2": -1.28, "O3": -1.36, "O4": -1.37, "O5": -1.36, "O6": -1.26}, "mean_basin_volumes_Å3": {"Ra": 27.6, "Ca": 10.8, "Cu": 15.5, "C": 3.5, "O": 14.5}}, "ground_state": {"method": "r²SCAN+U", "program": "our DFT code", "energy_above_hull_meV_per_atom": 0, "magnetic_order": "none"}, "run_times": {"this_property": ["Our DFT code, r²SCAN+U single point with Bader charges (17 atoms, 150 k-points): 3.0 min on 4 vCPUs (Intel Xeon)."]}}